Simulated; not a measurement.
{"film": "amorphous In–Zn oxide (In:Zn = 5:1)", "defect": "one added F", "series": "Added F atoms in amorphous In–Zn oxide (In:Zn = 5:1), from site to site", "method": "Plane-wave PAW DFT in our DFT code, at the one k-point (¼, ¼, ¼) and at the film's own fixed lattice. r²SCAN found the structures, with the middle of a smooth cutoff at 330 eV in the searches and then at 540 eV. HSE06, DD-PBE0 and HISS are single points at those structures, at 510 eV. DD-PBE0 has 1/ε∞ = 0.244 of exact exchange, by the film's calculated ε∞, and HISS is a double range-separated hybrid. An even number of electrons was relaxed without spin, and then tested for a lower magnetic state in r²SCAN, but not in the hybrids. \"HSE06, relaxed\" is no single point, but has each structure converged again in HSE06. At each charge DFT relaxed starting structures about the site. Where a first round of those gave a form of the wanted sort, with an even number of electrons, a learned potential proposed more. The lowest form of that sort was taken, which needn't be the lowest in the cell. Where hops were searched, it then settled, step by step, into any lower minimum that it reaches with its charge kept, either over less than 0.2 eV or, if that minimum is no hop away, by a way no higher than its lowest hop. The film wasn't annealed about it. Only the ion F⁻ was searched, between the film's atoms or in the place of an O that it pushes out. The first starts lay within about 3.5 Å of the chosen O, and were followed wherever they relaxed to. A hop moves the defect by over 1.5 Å, or changes which anions are bonded to each other. It keeps its charge all the way, and in r²SCAN has a barrier back of at least 0.15 eV. Ways on which the charge leaves for a band weren't aimed at, and don't count. A move of under 2.5 Å counts only if the ion both loses a metal and gains one. Changing places with an O was hardly searched. A hop may only cross the void that it's in, and leaving that can take several times as much, so the lowest doesn't show how mobile it is. A hop's barrier is r²SCAN's highest saddle over the start, with no zero-point energy or correction for images. Where it has several, those within 0.1 eV of that one were tested too, and some lower ones, as where its prefactor is large. Its rate adds the waiting time over any of them that lengthens the wait by a quarter or more in some method. An untested one may still be the slowest. A rate is along that one way, and counts no time in any minimum but the start. A hop's end may fall further. A single hop may be undone, so these aren't the activation energies of diffusion. Climbing-image nudged elastic bands (NEBs) ran towards the likeliest neighbouring minima. A saddle was sought at each hump, and any that converged was relaxed down both sides, until saddles, or NEBs with no hump, joined the two ends, or a few rounds had run. The lowest hops found are given, with each sort of end in turn. Rates are from harmonic transition-state theory with quantum modes and no thermal expansion, times Skodje and Truhlar's tunnelling factor for a parabolic barrier. A prefactor is one saddle's rate divided by exp(−barrier/kT), so it includes the zero-point energy, which the barrier leaves out. Every method's rate has r²SCAN's prefactor, in which any other mode within 15 cm⁻¹ of zero counts as 15. The modes are the whole cell's, at the lower cutoff. Structures and charges are r²SCAN's. A way that was still unjoined after a few rounds of NEBs was dropped, unless those put it under every joined hop, in which case more were run. In, Ga and Zn count as bonded to O, F or N within 2.65, 2.35 and 2.5 Å, and to Cl within 0.35 more. Two anions are bonded within 2.1 Å, or 2.3 with Cl. A metal's count of O leaves out an added O₂. Its bond to O is broken or made if it passes that length by 0.15 Å on both sides.", "film's_making": "The film is modelled by 7 cubic, periodic and stoichiometric cells of 174 atoms, with no surface and no hydrogen of their own. A learned potential cooled each from a melt, at 30 K/ps from 1,900 to 700 K, at no pressure. Most compositions were cooled more slowly, but those like this one then tend to crystallise. 1 more of this film's cells was dropped for beginning to crystallise. r²SCAN relaxed the cells to zero pressure, though a cube keeps a shear stress of about 1 GPa, and aged them: it put a vacancy (neutral, and +2) or a proton at each O, or a hydride beside each metal atom, relaxed, undid that and relaxed again, and kept any form that was over 0.04 eV lower with no O–O or metal–metal bond. A wider search can still find lower ones. A sputtered or ALD film isn't made so, and its structure may differ.", "known_errors": "At 14 sites of seven such defects in two compositions, r²SCAN's search was repeated with about twice the starts and paths. Two, of F and Cl in an O's place, found lower starts and hadn't ended. Of the others' 14 lowest barriers, eight stayed within 0.05 eV, and six fell, by 3 to 23%, so a lower hop is often missed. Converged again in cells four times as large, in r²SCAN at the lower cutoff, 13 barriers moved by 0.06 eV (root mean square; 4% of their mean), and one of them by about 20%. Another, which moves 26 atoms, didn't converge there. At the same structures, 94 r²SCAN barriers, none of them O₂'s, differed in VASP by 0.05 eV (root mean square; 4% of their mean), and the oxide ion's by 9%. Against the RPA at the same structures, 131 barriers of F, Cl, N₂ and the oxide ion differed by 8% in r²SCAN, 4% in HSE06, 5% in DD-PBE0 and 14% in HISS (root mean squares, over their mean of 1.3 eV). These defects' prefactors weren't tested, and nor was the harmonic approximation.", "lab_check": "We know of no measured barrier or rate that is surely this defect's, so these values are unchecked.", "cell": {"atoms": "In60 Zn12 O102", "side_Å": 13.24, "film's_density_g/cm³": 6.63}, "site": "cell 3, site 139, an O that was chosen at random, apart from its cell's others", "charges": [{"charge": "−1", "start": {"it_is": "a fluoride ion", "its_anions": [{"atom": "F", "its_metals_(and_how_many_O_each_has)": "In at 2.17 Å (5 O), Zn at 2.27 Å (4 O), Zn at 2.35 Å (4 O)", "Bader_charge_e": -0.81}]}, "search": "21 relaxations at neighbouring places, 22 NEBs and 24 saddles, some of which may be the same", "hops": [{"hop": "F moves to another place", "its_move_Å": 2.5, "its_metals": {"kept": "In", "lost": "Zn2", "gained": "In2"}, "saddles_on_the_way": 1, "film's_change": {"furthest_move": "F by 2.50 Å", "move_over_0.5_Å": "1 F, 2 O and 1 In", "bonds_broken": "5 In–O and 1 Zn–O", "bonds_made": "3 In–O"}, "saddle": {"its_unstable_mode_moves_most": "F", "its_anions": [{"atom": "F", "its_metals_(and_how_many_O_each_has)": "Zn at 2.07 Å (4 O), In at 2.23 Å (5 O), Zn at 2.48 Å (4 O)", "Bader_charge_e": -0.81}], "atoms_within_3.5_Å_of_the_moving_F_xyz": "F 0.00 0.00 0.00; Zn -1.79 -0.76 0.73; In 1.09 1.88 -0.51; O -0.73 0.09 2.30; O 0.74 0.65 -2.23; Zn -0.74 -0.67 -2.27; In 1.34 0.53 2.27; O -1.84 -1.75 -1.13; O 2.71 0.66 0.52; O 0.43 2.44 1.52; Zn -1.54 1.96 2.16; O -3.02 0.73 1.13; In 3.00 -0.26 -1.57; O 2.63 -2.12 -0.68", "imaginary_wavenumber_cm⁻¹": 70}, "end": {"it_is": "a fluoride ion", "its_anions": [{"atom": "F", "its_metals_(and_how_many_O_each_has)": "In at 2.24 Å (4 O), In at 2.28 Å (6 O), In at 2.48 Å (5 O)", "Bader_charge_e": -0.8}]}, "end_over_the_start_eV": {"r²SCAN": 0.04, "HSE06": 0.0, "DD-PBE0": 0.0, "HISS": 0.0, "HSE06, relaxed": 0.07}, "barrier_eV": {"r²SCAN": 0.52, "HSE06": 0.52, "DD-PBE0": 0.52, "HISS": 0.56, "HSE06, relaxed": 0.57}, "barrier's_range_across_methods": {"eV": 0.05, "percent_of_their_mean": 9}, "zero-point_change_eV": 0.0, "rates": {"100 °C": {"prefactor_THz": 3.4, "log10_of_the_rate_per_second": {"r²SCAN": 5.5, "HSE06": 5.5, "DD-PBE0": 5.5, "HISS": 5.0, "HSE06, relaxed": 4.9}, "range_in_decades": 0.6}, "250 °C": {"prefactor_THz": 3.5, "log10_of_the_rate_per_second": {"r²SCAN": 7.5, "HSE06": 7.5, "DD-PBE0": 7.5, "HISS": 7.2, "HSE06, relaxed": 7.1}, "range_in_decades": 0.5}, "400 °C": {"prefactor_THz": 3.5, "log10_of_the_rate_per_second": {"r²SCAN": 8.7, "HSE06": 8.6, "DD-PBE0": 8.7, "HISS": 8.4, "HSE06, relaxed": 8.3}, "range_in_decades": 0.4}}}, {"hop": "F moves to another place", "its_move_Å": 3.4, "its_metals": {"kept": "none", "lost": "InZn2", "gained": "InZn2"}, "saddles_on_the_way": 2, "film's_change": {"furthest_move": "F by 3.40 Å", "move_over_0.5_Å": "1 F and 2 O", "bonds_broken": "4 In–O and 1 Zn–O", "bonds_made": "3 In–O"}, "saddle": {"its_unstable_mode_moves_most": "F", "its_anions": [{"atom": "F", "its_metals_(and_how_many_O_each_has)": "In at 2.32 Å (5 O), Zn at 2.40 Å (4 O), In at 2.56 Å (6 O)", "Bader_charge_e": -0.82}], "atoms_within_3.5_Å_of_the_moving_F_xyz": "F 0.00 0.00 0.00; In -1.21 1.97 0.19; Zn -0.46 -1.57 1.76; O 1.54 -1.11 1.54; Zn -2.19 -1.21 -0.40; In 2.17 -1.24 -0.57; Zn -0.08 0.63 -2.51; O -2.40 0.38 0.95; O -1.57 -0.51 -2.05; O 1.28 2.23 0.89; O 1.84 0.21 -2.10; Zn 1.73 0.75 2.10; O -0.06 2.37 -1.56; In 2.24 1.84 -0.93; O -1.95 -2.61 0.86", "imaginary_wavenumber_cm⁻¹": 63}, "end": {"it_is": "a fluoride ion", "its_anions": [{"atom": "F", "its_metals_(and_how_many_O_each_has)": "Zn at 2.15 Å (4 O), In at 2.16 Å (5 O), Zn at 2.19 Å (4 O)", "Bader_charge_e": -0.8}]}, "end_over_the_start_eV": {"r²SCAN": 0.68, "HSE06": 0.63, "DD-PBE0": 0.63, "HISS": 0.59, "HSE06, relaxed": 0.64}, "barrier_eV": {"r²SCAN": 1.02, "HSE06": 1.04, "DD-PBE0": 1.04, "HISS": 1.11, "HSE06, relaxed": 1.08}, "barrier's_range_across_methods": {"eV": 0.08, "percent_of_their_mean": 8}, "zero-point_change_eV": -0.01, "rates": {"100 °C": {"prefactor_THz": 2.6, "log10_of_the_rate_per_second": {"r²SCAN": -1.4, "HSE06": -1.7, "DD-PBE0": -1.6, "HISS": -2.5, "HSE06, relaxed": -2.1}, "range_in_decades": 1.1}, "250 °C": {"prefactor_THz": 2.6, "log10_of_the_rate_per_second": {"r²SCAN": 2.6, "HSE06": 2.3, "DD-PBE0": 2.4, "HISS": 1.7, "HSE06, relaxed": 2.0}, "range_in_decades": 0.8}, "400 °C": {"prefactor_THz": 2.6, "log10_of_the_rate_per_second": {"r²SCAN": 4.8, "HSE06": 4.6, "DD-PBE0": 4.6, "HISS": 4.1, "HSE06, relaxed": 4.3}, "range_in_decades": 0.6}}}], "barriers_of_the_other_hops_that_were_found,_in_r²SCAN_at_the_lower_cutoff_eV": [1.11, 1.25, 1.66]}], "note_on_the_runs": "A run of rough relaxations has up to four, with the time of all and the steps of the longest.", "run_times": ["rough r²SCAN relaxations of a search, in our DFT code, 6 runs (175 atoms): 140 to 1,086 s each on 4 vCPUs (AMD EPYC, Intel Xeon).", "rough r²SCAN bands, with their saddles and descents, in our DFT code, 22 runs (175 atoms): 345 to 4,915 s each on 4 vCPUs (AMD EPYC, AMD EPYC 9755, Intel Xeon).", "r²SCAN saddle search and single point, in our DFT code, 2 runs (175 atoms): 273 to 331 s each on 8 vCPUs (AMD EPYC, Intel Xeon).", "single points in HSE06, DD-PBE0, HISS, with the search for lower states, in our DFT code, 4 runs (175 atoms): 44 to 60 s each on one H100.", "HSE06 saddle search and single point, in our DFT code, 2 runs (175 atoms): 38 to 41 s each on one H100.", "r²SCAN relaxation and single point, in our DFT code, 2 runs (175 atoms): 220 to 260 s each on 8 vCPUs (AMD EPYC).", "HSE06 relaxation and single point, in our DFT code, 2 runs (175 atoms): 23 to 37 s each on one H100.", "the whole cell's rough r²SCAN force constants, by finite differences, in our DFT code, 3 runs (175 atoms): 222 to 266 s each on one H100."]}